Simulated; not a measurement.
{"formula": "LaEuTe4", "space_group": "P4mm", "property": "orbital make-up of the electronic states", "method": {"name": "r²SCAN+rVV10, with Löwdin's projections of the states", "program": "our DFT code", "known_error": "In our tests on 61 crystals, our DFT code and VASP agreed within 0.05 eV on a centre and 1 point on a share nine times in ten, but another choice of orbitals often changes a share by 10 to 60% of itself, and typically moves a centre by 0.1 eV, or by 0.3 for an early metal's d and 0.7 for a metal's p."}, "notes": ["Our DFT code projects the states on free atoms' orbitals, made orthogonal by Löwdin's method, and our own script averages over energy, so counts and shares are approximate.", "A shell's centre is the mean energy of the middle 80% of its filled states, over all its element's atoms, and its marks are the means around their 10% and 90% points. Its count includes its share of the bonds, so a formally empty shell has one too.", "Energies are from the Fermi level, and states are counted down to −12 eV, or −17 for La 5d, Eu 5d, Te 5s and Te 5p. A shell may have gaps between its marks, so its centre is a mean and needn't be a level. Weight in a distant band can pull a mark far out, and the centre too.", "Densities of states are of both spins, and are converged to about 5%, except beside narrow peaks and in dips. Those at the Fermi level are averaged over about 0.1 eV, so beside a steep edge they take in its tail.", "The rest of the states lies in shells that aren't named, such as most elements' outer s, or in no orbital, as between the atoms. Most metals' empty p shells aren't projected on, so their neighbours' counts and shares take in part of that weight.", "The d shells of La and Eu are wide enough to take in part of the neighbours' states, so their weight in the filled states and at the Fermi level can be too high.", "The f shell of La is empty in the free atom, so its count is mixed in from other states, and its weight in the filled states and at the Fermi level depends much on the projection.", "These states are calculated without spin–orbit coupling, which would split Eu 4f and Te 5p.", "The remaining notes are on the crystal's structure and ground state.", "r²SCAN puts Eu's filled 4f levels too high, which narrows the gap of a compound of divalent Eu or closes it, and its volume can be 5% too small."], "caution": "The crystal's structure or ground state is in some doubt; see the notes after the results.", "structure": {"cell": {"a": 4.473, "c": 9.425}, "sites": [["La", "1a", 0, 0, 0], ["Eu", "1b", 0.5, 0.5, 0.4328], ["Te", "1a", 0, 0, 0.3508], ["Te", "1b", 0.5, 0.5, 0.0853], ["Te", "2c", 0.5, 0, 0.7206]], "relaxed_in": "r²SCAN+rVV10", "starting_structure": "a guess, made by putting other elements into another crystal's structure, and relaxing or resizing it with learned potentials"}, "values": {"filled_shells": {"La 5d": {"electrons_per_atom": 2.0, "centre_eV": null, "lower_mark_eV": null, "upper_mark_eV": -1.2}, "La 4f": {"electrons_per_atom": 0.2, "centre_eV": -1.55, "lower_mark_eV": -4.3, "upper_mark_eV": -0.4}, "Eu 5d": {"electrons_per_atom": 1.7, "centre_eV": null, "lower_mark_eV": null, "upper_mark_eV": -1.0}, "Eu 4f": {"electrons_per_atom": 6.7, "centre_eV": -0.27, "lower_mark_eV": -0.5, "upper_mark_eV": -0.1}, "Te 5s": {"electrons_per_atom": 1.7, "centre_eV": -10.87, "lower_mark_eV": -12.6, "upper_mark_eV": -8.6}, "Te 5p": {"electrons_per_atom": 4.3, "centre_eV": -2.5, "lower_mark_eV": -4.7, "upper_mark_eV": -0.9}}, "states_at_the_fermi_level_per_eV_per_atom": 0.72, "mean_states_per_eV_per_atom_in_ranges_from_the_fermi_level": {"−1.5 to 0 eV": 1.36, "−0.3 to 0 eV": 2.37, "0 to 0.3 eV": 0.35, "0 to 1.5 eV": 0.23}, "shares_at_the_fermi_level_percent": {"Eu 4f": 62, "Te 5p": 30, "Eu 5d": 2, "La 5d": 2, "Te 5s": 1, "La 4f": 1, "the rest": 1}, "states_at_the_fermi_level_per_eV_per_atom_of_its_element": {"La 5d": 0.07, "La 4f": 0.048, "Eu 5d": 0.1, "Eu 4f": 2.7, "Te 5s": 0.013, "Te 5p": 0.33}}, "ground_state": {"method": "r²SCAN+rVV10", "program": "our DFT code", "energy_above_hull_meV_per_atom": 0, "magnetic_order": "ferromagnetic", "kind_of_order_is_decided_in_this_method": false}, "notes_on_the_results": {"notes": ["Part of La 5d lies far down, among the s bands, which pull its lower mark down to −9.5 eV, and can pull its centre too, which comes out at −3.04 eV, so neither is given as a value.", "Part of Eu 5d lies far down, among the s bands, which pull its lower mark down to −10.6 eV, and can pull its centre too, which comes out at −3.50 eV, so neither is given as a value.", "Within 1.5 eV of the Fermi level the density of states, per eV and atom and averaged over about 0.1 eV, is highest (3.60) at −0.25 eV. It stays above half of that from −0.42 to −0.12 eV. Within 1.5 eV of the Fermi level it is lowest (0.15) at +0.60 eV.", "The remaining notes are on the crystal's structure and ground state.", "The magnetic order is undecided, since the lowest states are too close to rank with confidence.", "r²SCAN+rVV10 can choose the wrong magnetic order in a metal."]}, "run_times": {"this_property": ["Our DFT code, r²SCAN+rVV10 single point with density of states (6 atoms, 256 k-points, 1,575-point k-mesh for the density of states, spin-polarised): 92 s on 16 vCPUs (Intel Xeon)."]}}